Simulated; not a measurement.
{"property": "nucleation of a metal on a surface: a small cluster, flat against heaped", "metal": "Ni", "atoms": 4, "substrate": "monolayer 1T-HfS₂", "series": ["Ni clusters on monolayer 1T-HfS₂, by the number of atoms", "Clusters of 4 atoms on monolayer 1T-HfS₂, by the metal", "Clusters of 4 Ni atoms, by the substrate"], "slab": "It's one free-standing layer. Its cell has 48 atoms.", "method": "Plane-wave PAW DFT, with a dipole correction, a 2×2 k-mesh and 0.03 eV of Gaussian smearing, from which the energies are extrapolated to none. r²SCAN+rVV10 (cutoff 510 eV) chose the structures. PBEsol (420 eV) and rev-vdW-DF2 (420 eV) relaxed those again wherever they give a value, with no wider search. Each of these has its own lattice constant. HSE06+D3(BJ) (420 eV) gives single points on r²SCAN+rVV10's structures. In the DFT code each final energy had a search for lower electronic states with collinear spins, which doesn't try every magnetic order. There is no spin–orbit, zero-point or thermal term, and no vibrations were calculated. The free atom is in each method's lowest state, which needn't be the real atom's.", "search": "The learned potentials PET-MAD-S v1.6.0 and PET-OMat-S v1.0.0 (with D3) and a third one relaxed 450 random, grown and altered starts, and any that split or came within 4.3 Å of its periodic image was dropped. r²SCAN+rVV10 at 450 eV on a 1×1 k-mesh shifted off Γ began to relax 20 of their low structures, and went on with 5, of which 4 had the full settings. A potential also chose some of the relaxations' steps, but every structure here ends on DFT's own forces (at most 0.06 eV/Å, or 0.08 in the other relaxed methods).", "definitions": "A cluster is heaped if an atom sits on top of others, or stands over 1.2 Å above one and clearly further from the slab, so an upright one counts. Any other is called flat, and can be tilted, puckered or even three-dimensional. Either may be a saddle. One under which a bond of the slab has parted counts apart, as reacted. Reactions, alloying and defects weren't searched for. But for their difference, the energies are of the lower of flat and heaped, and a positive binding is a gain.", "known_errors": "This method missed our own marks against measurements. In r²SCAN+rVV10, dimers' binding on metals had a median error of 47% (0.09 eV; always guessing the measured median gives 34%), too strong in 6 of 14, with the right sign in 10 of 11 changes over 0.1 eV. Lone atoms' binding, nearly all on metals, had a median error of 26% (0.53 eV; always guessing the measured median gives 15%), too strong in 21 of 26, with the right sign in 48 of 62 changes over 0.1 eV. Whether the flat cluster of six is the lower gave the observed wetting in 50 of 59 pairs, and wrongly said 'wets' in 9 and 'does not wet' in 0, while guessing that metals alone are wetted gets 50. No nitride, silica or passivated face was among these. A search of twice the effort from another seed, on 25 random pairs of this sort, ended over 0.1 eV lower for 8 of 129 structures and as much higher for 1 (by at most 1.2 eV, or 11% of that one's binding against free atoms). It found 6 forms that the first hadn't, and missed 3. With a denser mesh (and a metal one layer thicker) or a wider sheet, the binding per atom of 12 clusters of four against free atoms moved by at most 0.09 eV (2%). Heaped less flat moved by at most 0.11 eV (10% of its mean size), but for one case whose new search missed the lowest heap, by 2.0 eV.", "doubts": ["Some of these results are doubtful; see the notes after them."], "energies_eV": {"heaped less flat, for the whole cluster (positive if flat is lower)": {"r²SCAN+rVV10": 2.18, "PBEsol": 2.91, "rev-vdW-DF2": 2.23, "HSE06+D3(BJ)": 1.39}, "binding per atom, against lone adatoms": {"r²SCAN+rVV10": -0.36, "PBEsol": -0.4, "rev-vdW-DF2": -0.37, "HSE06+D3(BJ)": -0.37}, "binding of the last atom, against a lone adatom": {"r²SCAN+rVV10": -0.47, "PBEsol": -0.5, "rev-vdW-DF2": -0.53}, "energy per atom over the bulk metal": {"r²SCAN+rVV10": 0.99, "PBEsol": 0.61, "rev-vdW-DF2": 0.8}, "binding per atom, against free atoms": {"r²SCAN+rVV10": 3.86, "PBEsol": 4.85, "rev-vdW-DF2": 4.08, "HSE06+D3(BJ)": 2.98}, "binding against two clusters, of 2 and 2 atoms": {"r²SCAN+rVV10": 0.19, "PBEsol": 0.23, "rev-vdW-DF2": 0.13, "HSE06+D3(BJ)": 0.29}}, "agreement_on_the_sign": {"heaped less flat, for the whole cluster (positive if flat is lower)": "all 4 methods agree", "binding per atom, against lone adatoms": "all 4 methods agree"}, "reacted_over_the_lowest_intact_in_r²SCAN+rVV10_eV": 0.16, "structures_in_r²SCAN+rVV10": {"surface_cell_ang": [[14.53, 0.0], [7.27, 12.59]], "flat": {"shape": "planar", "raised_atoms": 0, "distances_between_neighbours_ang": [2.35, 2.35, 2.35], "each_atom's_nearest_in_the_slab_ang": ["S 2.09, S 2.23, S 2.23", "S 2.25, S 2.25, S 2.25, Hf 2.46", "S 2.08, S 2.23, S 2.23", "S 2.08, S 2.23, S 2.24"], "heights_over_the_clean_slab's_highest_atom_but_H_ang": [0.35, 0.84, 0.35, 0.35], "largest_move_of_a_slab_atom_but_H_ang": 0.21, "bader_charge_e": 0.6, "atoms'_Hirshfeld_moments_muB": [0.0, 0.0, 0.0, 0.0], "moment_of_the_cell_muB": 0.0, "highest_filled_and_lowest_empty_level_on_the_mesh_from_the_vacuum_eV": [-5.08, -4.67], "binding_within_the_cluster_lifted_off_and_frozen_eV": 5.46, "binding_of_that_frozen_cluster_to_the_slab_eV": 9.98, "distance_to_its_periodic_image_ang": 10.6, "atoms_from_its_middle_ang": ["Ni -1.99 -1.14 -0.12", "Ni 0.00 0.00 0.37", "Ni 1.99 -1.15 -0.12", "Ni 0.00 2.29 -0.12"], "nearest_slab_atoms_ang": ["S 3.77 -2.18 -0.45", "S 0.00 4.35 -0.45", "S -3.77 -2.17 -0.46", "S -1.87 1.08 -0.27", "S 0.00 -2.16 -0.27", "S 1.87 1.08 -0.27", "Hf 0.00 0.00 -2.09", "Hf 1.82 -3.17 -1.88", "Hf -1.83 3.16 -1.88", "Hf 3.66 0.01 -1.88", "Hf -3.65 0.01 -1.89", "Hf 1.83 3.16 -1.88", "Hf -1.82 -3.17 -1.88", "S -1.84 -1.06 -3.38", "S 1.84 -1.06 -3.38", "S 0.00 2.13 -3.38"]}, "heaped": {"shape": "three-dimensional", "raised_atoms": 1, "distances_between_neighbours_ang": [2.3, 2.33, 2.35, 2.41, 2.44, 3.3], "each_atom's_nearest_in_the_slab_ang": ["S 2.21, S 2.24, S 2.37, Hf 2.49", "S 3.11", "S 2.09, S 2.16", "S 2.19, S 2.28"], "heights_over_the_clean_slab's_highest_atom_but_H_ang": [0.83, 2.62, 0.63, 1.11], "largest_move_of_a_slab_atom_but_H_ang": 0.24, "bader_charge_e": 0.63, "atoms'_Hirshfeld_moments_muB": [0.1, 1.3, 0.1, 0.6], "moment_of_the_cell_muB": 2.0, "highest_filled_and_lowest_empty_level_on_the_mesh_from_the_vacuum_eV": [-4.99, -4.58], "binding_within_the_cluster_lifted_off_and_frozen_eV": 6.94, "binding_of_that_frozen_cluster_to_the_slab_eV": 6.32, "distance_to_its_periodic_image_ang": 11.3, "atoms_from_its_middle_ang": ["Ni -1.67 0.39 -0.46", "Ni -0.04 0.02 1.32", "Ni 0.11 -1.12 -0.67", "Ni 1.60 0.71 -0.19"], "nearest_slab_atoms_ang": ["S 1.93 -1.96 -1.28", "S -1.84 -1.84 -1.26", "S -0.02 1.51 -1.42", "S -3.55 1.31 -1.25", "S 3.56 1.31 -1.18", "Hf -1.79 0.25 -2.95", "Hf 1.77 0.21 -2.77", "Hf 0.02 -2.90 -2.74"]}, "reacted": {"shape": "a line", "distances_between_neighbours_ang": [2.35, 2.41, 2.41], "each_atom's_nearest_in_the_slab_ang": ["S 2.15, S 2.20, S 2.23", "S 2.10, S 2.19", "S 2.10, S 2.19", "S 2.15, S 2.20, S 2.23"], "heights_over_the_clean_slab's_highest_atom_but_H_ang": [0.24, 0.34, 0.33, 0.24], "slab_bonds_parted": {"Hf–S": 2}, "largest_move_of_a_slab_atom_but_H_ang": 0.85, "bader_charge_e": 0.36, "atoms'_Hirshfeld_moments_muB": [0.0, 0.0, 0.0, 0.0], "moment_of_the_cell_muB": 0.0, "highest_filled_and_lowest_empty_level_on_the_mesh_from_the_vacuum_eV": [-5.01, -4.84], "distance_to_its_periodic_image_ang": 7.4, "atoms_from_its_middle_ang": ["Ni 1.65 3.16 -0.05", "Ni 0.72 0.94 0.05", "Ni -0.46 -1.09 0.05", "Ni -1.91 -3.01 -0.05"], "nearest_slab_atoms_ang": ["S -0.48 2.63 0.36", "S -2.52 -0.90 0.36", "S -0.08 -4.08 -0.42", "S 3.50 2.11 -0.41", "S 1.67 -0.97 -0.44", "S 1.75 5.35 -0.23", "S -3.76 -4.19 -0.23", "Hf 1.79 1.12 -2.15", "Hf -0.07 -2.12 -2.15", "Hf -0.18 4.30 -1.62", "Hf -3.82 -1.99 -1.63", "Hf 3.50 4.29 -1.80", "Hf -1.96 -5.17 -1.80", "Hf -1.83 1.06 -1.20", "S -2.07 -3.05 -3.27", "S 1.61 3.32 -3.26"]}}, "states_in_HSE06+D3(BJ)": {"flat": {"moment_of_the_cell_muB": 0.0, "highest_filled_and_lowest_empty_level_on_the_mesh_from_the_vacuum_eV": [-5.39, -4.51]}, "heaped": {"moment_of_the_cell_muB": 2.0, "highest_filled_and_lowest_empty_level_on_the_mesh_from_the_vacuum_eV": [-5.05, -4.44]}, "clean slab": {"band_edges_from_the_vacuum_on_a_3x3_mesh_through_Gamma_eV": [-7.02, -4.89]}, "D3's_part_of_heaped_less_flat_which_can_jump_with_coordination_eV": 0.17}, "lone_adatom": {"binding_against_the_free_atom_eV": {"r²SCAN+rVV10": 4.22, "PBEsol": 5.25, "rev-vdW-DF2": 4.44, "HSE06+D3(BJ)": 3.35}, "in_r²SCAN+rVV10": {"each_atom's_nearest_in_the_slab_ang": ["S 2.16, S 2.16, S 2.16"], "heights_over_the_clean_slab's_highest_atom_but_H_ang": [0.34], "largest_move_of_a_slab_atom_but_H_ang": 0.07, "bader_charge_e": 0.24, "atoms'_Hirshfeld_moments_muB": [0.0], "moment_of_the_cell_muB": 0.0, "highest_filled_and_lowest_empty_level_on_the_mesh_from_the_vacuum_eV": [-6.08, -4.99]}}, "free_atom's_unpaired_electrons": {"r²SCAN+rVV10": 2.0, "PBEsol": 2.0, "rev-vdW-DF2": 2.0, "HSE06+D3(BJ)": 2.0}, "bulk_metal_cohesive_energy_eV": {"r²SCAN+rVV10": 4.85, "PBEsol": 5.46, "rev-vdW-DF2": 4.88}, "clean_slab_in_r²SCAN+rVV10": {"band_edges_from_the_vacuum_on_a_3x3_mesh_through_Gamma_eV": [-6.71, -5.08]}, "other_runs": "Those of the lone adatom, the clean slab and the other references are in this pair's record of two atoms, and each smaller cluster's in its own.", "notes_on_the_results": {"doubts": ["The program questioned the state or energy of the free atom in rev-vdW-DF2 (unfinished_search)."]}, "run_times": ["relaxations with a learned potential, and not DFT, 5 runs (52 atoms): 1 to 14 s each on one shared H100.", "search for a cluster's structures on the learned potential PET-MAD-S v1.6.0 (52 atoms): 303 s on 8 vCPUs (AMD EPYC).", "search for a cluster's structures on the learned potential PET-OMat-S v1.0.0 (52 atoms): 173 s on 8 vCPUs (Intel Xeon).", "r²SCAN+rVV10 points of a first look at a cluster, in the DFT code, 7 runs (52 atoms): 140 to 435 s each on 8 vCPUs (AMD EPYC, AMD EPYC 9755, Intel Xeon).", "r²SCAN+rVV10 points of a first look at a cluster (first steps chosen on PET-MAD-S v1.6.0, corrected to them), in the DFT code, 6 runs (52 atoms): 147 to 815 s each on 8 vCPUs (AMD EPYC, AMD EPYC 9755, Intel Xeon).", "r²SCAN+rVV10 points of a first look at a cluster (first steps chosen on PET-OMat-S v1.0.0, corrected to them), in the DFT code, 7 runs (52 atoms): 162 to 415 s each on 8 vCPUs (AMD EPYC, AMD EPYC 9755, Intel Xeon).", "r²SCAN+rVV10 points that relax a cluster (first steps chosen on PET-MAD-S v1.6.0, corrected to them), in the DFT code (52 atoms): 38 s on 8 vCPUs (AMD EPYC 9755).", "r²SCAN+rVV10 points that relax a cluster, in the DFT code (52 atoms): 98 s on 8 vCPUs (AMD EPYC 9755).", "r²SCAN+rVV10 points that relax a cluster (first steps chosen on PET-OMat-S v1.0.0, corrected to them), in the DFT code (52 atoms): 597 s on 8 vCPUs (AMD EPYC 9755).", "r²SCAN+rVV10 points that relax a cluster, with the search for lower states (first steps chosen on PET-OMat-S v1.0.0, corrected to them), in the DFT code, 2 runs (52 atoms): 795 to 1,038 s each on 16 vCPUs (Intel Xeon).", "r²SCAN+rVV10 points that relax a cluster, with the search for lower states (first steps chosen on PET-MAD-S v1.6.0, corrected to them), in the DFT code (52 atoms): 349 s on 16 vCPUs (AMD EPYC).", "r²SCAN+rVV10 points that relax a cluster, with the search for lower states, in the DFT code (52 atoms): 800 s on 16 vCPUs (Intel Xeon).", "PBEsol points that relax a cluster, with the search for lower states (first steps chosen on PET-OMat-S v1.0.0, corrected to them), in the DFT code (52 atoms): 120 s on 16 vCPUs (AMD EPYC).", "rev-vdW-DF2 points that relax a cluster, with the search for lower states (first steps chosen on PET-OMat-S v1.0.0, corrected to them), in the DFT code (52 atoms): 596 s on 16 vCPUs (Intel Xeon).", "HSE06+D3(BJ) single point of a cluster on its slab, with the search for lower states, in the DFT code, 2 runs (52 atoms): 1,098 to 7,607 s each on 32 vCPUs (AMD EPYC, Intel Xeon).", "r²SCAN+rVV10 single points of a cluster lifted off its slab, with the search for lower states, in the DFT code, 2 runs (4 atoms): 446 to 911 s each on 8 vCPUs (AMD EPYC 9755, Intel Xeon).", "PBEsol points that relax a cluster, with the search for lower states, in the DFT code (52 atoms): 409 s on 16 vCPUs (AMD EPYC).", "rev-vdW-DF2 points that relax a cluster, with the search for lower states, in the DFT code (52 atoms): 640 s on 16 vCPUs (Intel Xeon 6975P-C)."]}